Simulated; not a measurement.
{"reaction": "MoO2F2 + H2 → Mo(OH)2F2", "what": "[3+2] addition in the gas: the H–H bond of H2 splits between two oxo ligands, which reduces the Mo.", "about": "One reaction of two uncharged molecules in the gas. The first is a precursor for atomic layer or chemical vapour deposition, a fragment of one or the product of its earlier exchanges, and the other a co-reactant, etchant, by-product or radical that it may meet. Such reactions run where doses overlap, and are only analogues of those on a surface. The reaction was listed by rule, so the same pair may react faster in another way, and its molecules may never have been made. Each is taken as a monomer, though some, such as BH3 and many of Al's, dimerise. Formulas show which atoms are joined, and no multiple bonds.", "method": {"program": "PySCF 2.15.1, in Gaussian basis sets with density fitting. Elements beyond Kr have scalar-relativistic core potentials, and lighter ones no relativity.", "search": "The learned potential OrbMol-v2 searched each molecule's shapes, conformers and spins. It sought the path from random guesses with the bonds half made, and by drawing the free molecules together, and followed each saddle down on both sides. Isomers of one complex are taken to interconvert freely.", "structures": "The lowest few forms of each molecule and the lowest path's saddles were relaxed in ωB97X-D3(BJ), in def2-TZVP with def2-SVP on C and H. So were that path's intermediates, and the reactants' complex and the deepest one where the potential binds them by over 34 kJ/mol, in one whole spin. That functional also gave the harmonic vibrations (by finite differences), the dipoles, the Mayer bond orders and the Hirshfeld charges, whose free atoms are spherical, spin-restricted Hartree–Fock ones.", "energies": "Single points on those structures in def2-TZVPD, with no counterpoise correction. ωB97M-V is the main method, and each molecule has the spin that is lowest in it. Open shells are unrestricted, and so is a singlet saddle, pair's complex or molecule with a partly filled d shell, where ωB97X-D3(BJ) finds that lower. Those states were tested for stability only in that functional, from which the others start. The d⁰ molecules of Cr, Ru and Os were tested too, unless a doubt says otherwise, but are taken as open shells only where all four functionals prefer that by 8 kJ/mol or more, since exact exchange favours it. Other singlet molecules are restricted and untested. r²SCAN has no exact exchange, and usually puts barriers too low. Spin–orbit coupling is left out, but for the levels of free O, OH and halogen atoms, which are from separate first-order PBE0 runs in our DFT code.", "CCSD(T)": "On restricted Hartree–Fock orbitals with a frozen core, in def2-TZVPP, plus MP2's change on going to def2-QZVPP. It isn't extrapolated to a complete basis. Transition metals' outer s and p shells, and the d shells of Ga to Br and In to I, are correlated in these valence bases with no counterpoise correction, which overbinds their saddles and complexes (by up to 26 kJ/mol, or 39%, in a few tests in MP2).", "thermal_terms": "Ideal gases at 1 bar, of rigid rotors with unscaled harmonic vibrations, each in one conformer. The entropy of modes under about 100 cm⁻¹ is damped by Grimme's formula. All the methods share these terms.", "rates": "Transition-state theory from the free reactants over each saddle, with Eckart's tunnelling. That is in series with their meeting, as hard spheres 5 Å across, and with the products' parting, by detailed balance with such a meeting (or for a single product, with its falling apart at kT/h). They're forward rates, in the limit of high pressure, with any complex in a steady state. An error of 10 kJ/mol changes one eightfold at 300 °C. The shared entropies' error can be tenfold too, and isn't in the spread."}, "known_errors": ["Against measurements on small molecules, ωB97M-V missed three of our five marks. Its reaction enthalpies are off by 7 kJ/mol on average (8%) in 27 cases with no transition metal, which passed, and by 20 (24%) in 14 with one, which missed. Its 16 rates of abstraction are off threefold on average, which passed. Its 12 other rates are off twentyfold, and their changes between like cases by 106%, which missed. The worst are its only two of transition metals: Ti(NMe2)4 with NH3 is ten million times too slow, for no known reason, and Fe(CO)4 with H2, which changes spin, 20,000 times too fast. Its 20 activation energies are off by 7 kJ/mol (42%), which missed. In that order CCSD(T), which lacks that Ti case, is off by 6%, 16%, elevenfold, eightfold and 21%. Four more cases have no calculated rate. Nearly all the rates are of silanes and germanes, and none is of Mo, W, Ru, Rh or Ir, nor of an exchange between centres, a silylation, an addition to an oxo or a transfer of O.", "In 47 random cases with a rate, most of them small, a separate search from other random starts gave one over ten times higher in 1 (2%), by 300,000 times, and over ten times lower in 2.", "DFT refines only the potential's lowest saddle for a stage, unless that fails. "], "molecules": {"MoO2F2": {"spin": "singlet", "charges_e": ["Mo +1.10"], "dipole_D": 0.82, "symmetry_number": 2}, "H2": {"spin": "singlet", "reacting_bonds": ["H–H 0.76 Å, order 1.00"], "dipole_D": 0.0, "symmetry_number": 2}, "Mo(OH)2F2": {"spin": "triplet", "other_spins_over_it_kJ_mol": {"singlet, as one determinant that mixes spins (⟨S²⟩ is 0.78 in ωB97M-V), so the pure spin's gap can be twice this": {"ωB97M-V": 34.4, "PW6B95-D3(BJ)": 32.6, "PBE0-D3(BJ)": 36.3, "r²SCAN-D4": 41.9}}, "reacting_bonds": ["H–O 0.97 Å, order 0.94"], "charges_e": ["Mo +0.93"], "dipole_D": 1.27, "symmetry_number": 1}}, "the_parted_bond_in_the_product": "H–H 4.16 Å, order 0.00", "reaction_enthalpy_at_298_K_kJ_mol": {"ωB97M-V": 26.3, "PW6B95-D3(BJ)": 47.0, "PBE0-D3(BJ)": 40.5, "r²SCAN-D4": 95.7, "CCSD(T)": 83.8, "range": "69.4 kJ/mol, 118% of their mean size", "signs": "agree"}, "of_which_zero_point_kJ_mol": 24.2, "reaction_entropy_at_298_K_J_mol_K": -81.5, "ωB97M-V_reaction_free_energy_at_1_bar_kJ_mol": {"100 °C": 57.1, "200 °C": 65.8, "300 °C": 74.6, "400 °C": 83.5}, "paths": [{"whole_spin": "singlet", "tries": 192, "path": "The lowest found. A lower one may exist.", "stages": [{"saddle_between": "the reactants' complex and the product, by descents in DFT", "imaginary_mode_cm-1": "1921i", "enthalpy_over_the_free_reactants_at_298_K_kJ_mol": {"ωB97M-V": 204.6, "PW6B95-D3(BJ)": 199.3, "PBE0-D3(BJ)": 185.1, "r²SCAN-D4": 189.5, "CCSD(T)": 200.5, "range": "19.5 kJ/mol, 10% of their mean size", "signs": "agree"}, "of_which_zero_point_kJ_mol": 9.4, "entropy_at_298_K_J_mol_K": -128.0, "parting": ["H–H 1.06 Å, order 0.44"], "forming": ["H–O 1.28 Å, order 0.43", "H–O 1.29 Å, order 0.43"], "other_bonds_between_the_two": ["Mo–H 2.40 Å, order 0.18", "Mo–H 2.40 Å, order 0.18"], "charge_on_the_first_reactants_atoms_e": -0.1, "structure_Å": "Mo 0.00 0.00 0.00; F -0.10 0.91 1.59; F -1.43 -0.33 -1.11; O 1.33 0.62 -0.93; O 0.92 -1.46 0.22; H 2.19 -0.33 -0.92; H 2.01 -1.24 -0.41"}]}, {"whole_spin": "triplet", "tries": 240, "path": "None was found, which doesn't show that the reaction is slow."}], "rates": {"whole_spin": "singlet", "caution": "Some of these results are doubtful; see the notes after them.", "°C": [100, 200, 300, 400], "log10_rate_constant_cm3_per_molecule_and_s": {"ωB97M-V": [-39.8, -34.7, -31.0, -28.3], "PW6B95-D3(BJ)": [-39.1, -34.1, -30.5, -27.9], "PBE0-D3(BJ)": [-37.2, -32.6, -29.2, -26.8], "r²SCAN-D4": [-38.0, -33.1, -29.6, -27.2], "CCSD(T)": [-39.4, -34.3, -30.6, -28.0], "range": [2.6, 2.1, 1.8, 1.5]}, "ωB97M-V_log10_chance_per_collision": [-30.9, -25.9, -22.3, -19.6], "ωB97M-V_limited_at_300_°C_by": "a saddle", "ωB97M-V_tunnelling_factor_at_the_highest_saddle": [100.0, 7.5, 3.3, 2.3], "notes_on_the_results": {"caution": ["The triplet path has no rate, and may lie lower, so the real rate may be far higher than the one given."]}}, "doubts": ["A single product has to lose its energy in collisions, so at a reactor's low pressure the rate can be far lower, or the product may fall apart in another way.", "Some of these results are doubtful; see the notes after them."], "notes_on_the_results": {"doubts": ["The rate is the singlet path's, which the products in their lowest spins can reach only by a change of spin. That crossing wasn't calculated, and can make it far slower, unless they can first form in that spin at little cost.", "The triplet path has no rate, and may lie lower, so the real rate may be far higher than the one given."]}, "run_times": ["search over shapes, conformers and spins, with the learned potential OrbMol-v2, 3 runs (2 to 7 atoms): 12 to 57 s each on 4 vCPUs (AMD EPYC, Intel Xeon).", "ωB97X-D3(BJ) relaxations and vibrations, and single points in four functionals, in PySCF (5 atoms): 117 s on 8 vCPUs (AMD EPYC).", "ωB97X-D3(BJ) relaxations and vibrations, and single points in four functionals, in PySCF (2 atoms): 8 s on 4 vCPUs (AMD EPYC).", "ωB97X-D3(BJ) relaxations and vibrations, and single points in four functionals, in PySCF (7 atoms): 1,585 s on 16 vCPUs (AMD EPYC).", "search for a reaction's path, with the learned potential OrbMol-v2, 4 runs (7 atoms): 93 to 238 s each on 16 vCPUs (AMD EPYC, Intel Xeon).", "ωB97X-D3(BJ) saddle search and vibrations, and single points in four functionals, in PySCF (7 atoms): 472 s on 8 vCPUs (AMD EPYC).", "CCSD(T) in a triple-zeta basis, and MP2 in that and a quadruple-zeta one, in PySCF, 2 runs (5 to 7 atoms): 209 to 276 s each on 8 vCPUs (AMD EPYC, Intel Xeon).", "CCSD(T) in a triple-zeta basis, and MP2 in that and a quadruple-zeta one, in PySCF (2 atoms): 4 s on 4 vCPUs (AMD EPYC).", "CCSD(T) in a triple-zeta basis, and MP2 in that and a quadruple-zeta one, in PySCF (7 atoms): 1,251 s on 16 vCPUs (AMD EPYC)."]}